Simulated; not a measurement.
{"property": "how strain changes a point defect's energies", "host": "silicon", "formula": "Si", "defect": "Au on a site of Si paired with an interstitial C", "symbol": "Au_Si–C_i", "method": "Plane-wave PAW DFT, in a supercell of 256 sites with one k-point away from Γ, Gaussian smearing of 0.01 eV and no symmetry, at 0 K and without vibrations, dispersion or spin–orbit coupling. Each charge starts from its own lowest site, structure and spin, which a search of many sites, rebonded shapes and random moves had found in r²SCAN and HSE06, without strain and with an older build. Other low shapes or spins were tried again here, and any that came lower was taken. HSE06 relaxed the atoms to 0.005 eV/Å without strain, and to 0.01 at each strain of the series. DD-r²SCAN and r²SCAN each moved the atoms again, without strain. Each method has its own lattice and elastic constants, and its cutoff's middle is 390 eV in HSE06, 450 eV in DD-r²SCAN and 450 eV in r²SCAN. DD-r²SCAN is a dielectric-dependent global hybrid on r²SCAN, whose 8.5% of exact exchange is the inverse of r²SCAN's optical permittivity. G₀W₀ gives only the slope of the host's gap, on r²SCAN's orbitals and lattice and among 6×6×6 k-points, and warned that its gap or screening isn't converged. Each relaxed cell was searched for lower electronic states, with an open shell's net spin held. A strained one starts from the unstrained structure and magnetic order, so another form may come lower under strain. Dipoles come from the stress less the perfect supercell's, averaged over the defect's own symmetry.", "known_error": "Against measurements, and as a share of their mean size, HSE06 missed the volumes of 12 dopants in Si, Ge, GaAs and diamond by 20% on average, the pressure shifts of 16 levels in Si, Ge, GaAs and InP by 19%, and the traceless dipoles of 6 defects in Si and diamond by 26%, with every clear sign right. Most of those levels' shifts are largely the band's own. No other host was checked, and so no oxide or nitride.", "definitions": "Strain and stress are positive in tension. The conventional cell's a lies along x and its b in the plane of x and y, and tensors are listed as xx, yy, zz, yz, xz and xy. The elastic dipole is minus the formation energy's slope in the strain, with the atoms' chemical potentials fixed. The relaxation volume is that energy's slope in the pressure, where 1 Å³ is 6.24 meV/GPa. It's the crystal's change of volume at a fixed number of sites. An atom's listed neighbours are only its nearest, and may leave out bonds that are over about a tenth longer. Under biaxial strain the crystal is a film on the named plane with a free face, and under uniaxial stress a bar along the named direction with free sides, both by linear elasticity. Slopes are for the printed orientation under each equivalent plane or direction. The series takes at each sign the one that lowers the energy most, as if the defect could turn.", "notes": ["At the charge 0: Another spin lay close in the search, so the spin is uncertain.", "By the search it can also take the charge -2, -1 and +1, at which it wasn't strained."], "host_crystal": {"space_group": "Fd-3m", "a_b_c_Å": {"HSE06": [5.439, 5.439, 5.439], "DD-r²SCAN": [5.438, 5.438, 5.438], "r²SCAN": [5.444, 5.444, 5.444]}, "volume_per_atom_Å3": {"HSE06": 20.11, "DD-r²SCAN": 20.1, "r²SCAN": 20.17}, "bulk_modulus_GPa": {"HSE06": 98, "DD-r²SCAN": 99, "r²SCAN": 97}, "elastic_constants_in_HSE06_GPa": {"C11": 169, "C12": 63, "C44": 81}, "band_gap_eV": {"HSE06": 1.14, "DD-r²SCAN": 1.13, "r²SCAN": 0.77}, "gap_under_pressure_meV_per_GPa": {"HSE06": -17.8, "DD-r²SCAN": -17.0, "r²SCAN": -17.7, "G₀W₀": -15.4}}, "states": [{"charge": 0, "net_spin_μB": 1, "structure_in_HSE06": {"point_group_within_0.04_Å": "m", "in_words": "One Au has 5 Si at 2.48 to 2.64 Å, and lies 0.57 Å from a site of Si, which in the perfect crystal has 4 neighbours at a mean 2.35 Å. One C lies between the sites, with 3 Si at 1.81 to 1.82 Å. One Si has 1 C at 1.82 Å, 2 Si at 2.33 Å and 1 Au at 2.64 Å, and lies 0.88 Å from a site of Si, which in the perfect crystal has 4 neighbours at a mean 2.35 Å. The host's other largest moves are Si by 0.61 Å. The largest moments, in μB, are -0.41 on C, 0.33 on Au, 0.22 on Si and 0.22 on Si.", "nearest_atoms_Å": ["Au -1.41 -1.41 -0.15", "Si 0.41 0.41 -0.73", "C 1.00 1.00 0.88", "Si 2.24 2.24 1.36", "Si -0.17 -0.17 1.61", "Si 2.26 -0.59 -1.74", "Si -0.59 2.26 -1.74", "Si -3.17 -0.42 -1.60", "Si -0.42 -3.17 -1.60", "Si -2.99 -2.99 1.02"]}, "Bader_charges_and_volumes_in_HSE06": "Au -1.04 e and 27.3 Å³; C -2.40 e and 19.3 Å³; Si +0.79 e and 15.0 Å³", "elastic_dipole_eV": {"HSE06": [-0.2, -0.2, 13.3, 4.3, 4.3, -4.6], "DD-r²SCAN": [-0.4, -0.4, 13.6, 4.3, 4.3, -4.7], "r²SCAN": [-0.6, -0.6, 13.3, 4.1, 4.1, -4.6]}, "relaxation_volume_Å3": {"HSE06": 7.0, "DD-r²SCAN": 6.9, "r²SCAN": 6.7}, "slopes_of_the_formation_energy": {"meV_per_%_of_biaxial_strain": {"(0 0 1)": {"HSE06": 103, "DD-r²SCAN": 108, "r²SCAN": 109}, "(0 1 0), (1 0 0)": {"HSE06": -132, "DD-r²SCAN": -135, "r²SCAN": -132}}, "meV_per_%_of_strain_under_uniaxial_stress": {"[1 1 0]": {"HSE06": 97, "DD-r²SCAN": 101, "r²SCAN": 100}, "[1 -1 0]": {"HSE06": 0, "DD-r²SCAN": 0, "r²SCAN": 2}, "[1 0 -1], [0 1 -1]": {"HSE06": -16, "DD-r²SCAN": -17, "r²SCAN": -18}, "[0 1 1], [1 0 1]": {"HSE06": -108, "DD-r²SCAN": -109, "r²SCAN": -106}}}}], "agreement_of_the_methods": "Each of the defect's volumes and slopes has 3 methods. Of the 6 that aren't close to zero, they agree on every sign, and their range is a median 4% of the largest size.", "series_in_HSE06": {"hydrostatic_pressure": {"volume_change_%": [-1.5, 0.0, 1.5], "pressure_GPa": [1.52, 0.0, -1.42], "band_gap_eV": [1.109, 1.136, 1.162], "charge_0": {"change_in_formation_energy_meV": [64, 0, -64], "mean_distance_from_Au_to_its_5_nearest_Si_Å": [2.509, 2.524, 2.54], "mean_distance_from_C_to_its_3_nearest_Si_Å": [1.813, 1.817, 1.822]}}, "biaxial_strain_on_(0 0 1)_unless_another_is_named": {"strain_%": [-2.0, -1.0, 0.0, 1.0, 2.0], "stress_GPa": [-3.92, -1.9, 0.0, 1.8, 3.49], "volume_change_per_unit_strain": 1.26, "band_gap_eV": [0.89, 1.015, 1.136, 0.965, 0.799], "charge_0": {"plane": ["(0 0 1)", "(0 0 1)", null, "(0 1 0)", "(0 1 0)"], "change_in_formation_energy_meV": [-228, -108, 0, -141, -297], "mean_distance_from_Au_to_its_5_nearest_Si_Å": [2.492, 2.508, 2.524, 2.535, 2.547], "mean_distance_from_C_to_its_3_nearest_Si_Å": [1.808, 1.813, 1.817, 1.821, 1.824]}}, "uniaxial_stress_along_[1 1 0]_unless_another_is_named": {"strain_%": [-1.0, 0.0, 1.0], "stress_GPa": [-1.76, 0.0, 1.7], "volume_change_per_unit_strain": 0.59, "band_gap_eV": [1.027, 1.136, 1.048], "charge_0": {"direction": ["[1 1 0]", null, "[0 1 1]"], "change_in_formation_energy_meV": [-97, 0, -113], "mean_distance_from_Au_to_its_5_nearest_Si_Å": [2.513, 2.524, 2.53], "mean_distance_from_C_to_its_3_nearest_Si_Å": [1.814, 1.817, 1.819]}}}, "run_times": ["r²SCAN relaxation and search for lower states of the perfect supercell, in the DFT code (256 atoms): 158 s on 16 vCPUs (AMD EPYC).", "r²SCAN relaxation, in the DFT code, 2 runs (257 atoms): 323 to 345 s each on 8 vCPUs (AMD EPYC 9755).", "HSE06 relaxation and search for lower states of the perfect supercell, in the DFT code (256 atoms): 30 s on one H200.", "HSE06 relaxation, in the DFT code, 2 runs (257 atoms): 18 to 22 s each on one H100.", "HSE06 relaxation and search for lower states, in the DFT code (257 atoms): 50 s on one H100.", "HSE06 relaxations and searches for lower states under strain of the perfect supercell, in the DFT code, 3 runs (256 atoms): 59 to 105 s each on one H100.", "HSE06 relaxations and searches for lower states under strain of the perfect supercell, in the DFT code, 2 runs (256 atoms): 61 to 64 s each on one H200.", "HSE06 relaxations and searches for lower states under strain, in the DFT code (257 atoms): 304 s on one H100.", "DD-r²SCAN relaxation and search for lower states of the perfect supercell, in the DFT code (256 atoms): 47 s on one H200.", "DD-r²SCAN relaxation and search for lower states, in the DFT code (257 atoms): 62 s on one H100.", "r²SCAN relaxation and search for lower states, in the DFT code (257 atoms): 608 s on 16 vCPUs (AMD EPYC 9755)."]}